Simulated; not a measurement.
{"formula": "Cm2B4O9", "space_group": "P-1", "property": "magnetic ground state among collinear orders", "method": {"name": "r²SCAN", "program": "dft", "known_error": "On compounds of Ce, Yb and the actinides in our tests, it told rightly whether a magnet has a net moment or is an antiferromagnet in 29 of 41, and gave moments to 30 of 43 that have no magnetic order."}, "notes": ["The moments are spins alone, and a site's is that within a sphere whose radius is about 0.4 of its atom's shortest bond.", "A label such as Cm1 counts that element's sites, in the structure's order.", "The values with spin–orbit coupling rest on a further run, with no atom moved and the spins started along c. All the others leave it out.", "Nearly all the compounds of Cm from which the hull is built are copies of like elements' compounds, so a missing competing phase is likelier than usual.", "The gap in r²SCAN is typically 20 to 30% too narrow, by our tests.", "With spin–orbit coupling a gap in r²SCAN is usually too narrow, so it needn't be nearer the real one than the gap without."], "caution": "Some of these results are doubtful; see the notes after them.", "structure": {"cell": {"a": 6.265, "b": 6.579, "c": 7.597, "alpha": 101.99, "beta": 96.92, "gamma": 102.57}, "sites": [["Cm", "2i", 0.046, 0.0921, 0.2835], ["Cm", "2i", 0.386, 0.6777, 0.3573], ["B", "2i", 0.1273, 0.3573, 0.6549], ["B", "2i", 0.162, 0.6749, 0.9249], ["B", "2i", 0.2273, 0.3348, 0.9808], ["B", "2i", 0.4946, 0.1518, 0.1856], ["O", "2i", 0.0057, 0.7801, 0.0158], ["O", "2i", 0.0442, 0.5346, 0.7494], ["O", "2i", 0.0733, 0.8133, 0.4389], ["O", "2i", 0.2597, 0.2657, 0.7928], ["O", "2i", 0.2714, 0.5658, 0.0367], ["O", "2i", 0.277, 0.4061, 0.5277], ["O", "2i", 0.315, 0.8585, 0.8824], ["O", "2i", 0.3587, 0.2802, 0.1362], ["O", "2i", 0.4361, 0.0519, 0.3198]], "relaxed_in": "r²SCAN", "starting_structure": "a guess, made by putting other elements into another crystal's structure, with its cell estimated from like compounds, by learned potentials and a fit to DFT's volumes"}, "values": {"magnetic_order": "antiferromagnetic", "kind_of_order_is_decided_in_this_method": true, "net_moment_μB_per_formula_unit": 0.0, "site_moments_μB": {"Cm1": [6.41, -6.41], "Cm2": [6.45, -6.45]}, "with_spin_orbit": {"sizes_of_spin_moments_μB": {"Cm": 6.26}}, "without_it_on_the_same_k_points": {"sizes_of_spin_moments_μB": {"Cm": 6.43}}, "list_of_orders": [{"order": "the ground state's order (spins opposed in all of the Cm1–Cm1 pairs at 3.80 Å, all of the Cm1–Cm2 pairs at 3.86 Å, all of the Cm2–Cm2 pairs at 3.88 Å, all of the Cm1–Cm1 pairs at 4.16 Å and none of the Cm1–Cm2 pairs at 4.35 Å)", "energy_meV_per_magnetic_atom": -6.2}, {"order": "spins opposed in all of the Cm1–Cm1 pairs at 3.80 Å, all of the Cm1–Cm2 pairs at 3.86 Å, all of the Cm2–Cm2 pairs at 3.88 Å, none of the Cm1–Cm1 pairs at 4.16 Å and none of the Cm1–Cm2 pairs at 4.35 Å", "energy_meV_per_magnetic_atom": -6.0}, {"order": "spins opposed in all of the Cm1–Cm1 pairs at 3.80 Å, none of the Cm1–Cm2 pairs at 3.86 Å, all of the Cm2–Cm2 pairs at 3.88 Å, all of the Cm1–Cm1 pairs at 4.16 Å and all of the Cm1–Cm2 pairs at 4.35 Å", "energy_meV_per_magnetic_atom": -5.7}, {"order": "parallel spins", "energy_meV_per_magnetic_atom": 0}]}, "ground_state": {"method": "r²SCAN", "program": "dft", "energy_above_hull_meV_per_atom": 2}, "notes_on_the_results": {"notes": ["By their coarse meshes of k-points, the list's energies can be several meV off.", "Spins are opposed in all of the Cm1–Cm1 pairs at 3.80 Å and in all of the Cm1–Cm2 pairs at 3.86 Å. The spins form alternating (101) layers, 1.8 to 2.5 Å apart.", "This is the lowest state found from 34 collinear starts. The list's distances and energies, per Cm, are from rougher runs with fewer k-points, on the structure relaxed from parallel spins. With the full k-points, and relaxed only where that promised a gain, this state lies 6.2 meV per Cm below parallel spins. Relaxing this order promised next to no gain, so its structure is the one to which the parallel start relaxed. The list leaves out further states, from −5.6 up."]}}